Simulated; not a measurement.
{"material": "P4₂/mnm Bi₂MgO₆(110) on Fm-3m Li₂S(110)", "family": "junctions of semiconductors and insulators", "design": {"substrate": "Li2S", "film": "Bi2MgO6", "fit": 1}, "method": "One abrupt interface between two stoichiometric slabs in vacuum, at 0 K, with the film strained to the substrate. Indices are on the axes of each space group's standard setting. Each crystal was relaxed beforehand in r²SCAN+rVV10 in VASP. The learned potential PET-MAD ranked its faces and endings, and with D3 chose the arrangement, and but for magnetic metals and some other magnets set the film's thinning and inner displacements and each slab's far face, which DFT holds as they are. r²SCAN+rVV10 in our DFT code (PAW, 480 eV, dipole correction) relaxed up to 6 Å on each side of the interface, and the same atoms of each slab alone, for up to three pairs of endings. The values are those of the pair with the highest work of separation less the cost of its two cuts, which is the potential's less what the bare slabs gain in DFT. Band edges are those of the unstrained bulk crystals in HSE06, plus any spin–orbit shift from r²SCAN in VASP, lined up by the atoms' potentials in each slab's middle, and followed to the interface along any field there.", "check_against_measurements": {"summary": "The valence offsets were compared with published measurements on 103 pairs, whatever face was measured, and the conduction offsets on 40, many of them derived from measured gaps. They were 0.91 and 0.93 eV off (root mean square). Half of the valence offsets were within 0.38 eV, but 19 missed by over 1 eV, and the worst by 3.9 eV. Sorted afterwards, those with a face that is said to be made neutral by a partly filled plane, or with a warning of a field, did no better than predicting no change, and those with a gap of over 6 eV were about 1.2 eV off. The work and the dipole are unchecked. About a fifth of the library was added after this comparison: most of its magnets, ordered alloys and semimetals, every crystal of over 24 atoms, and those with Pr, Nd or a noble gas.", "properties": {"valence offset": {"bar": "missed, with a mean error in a change of 0.92 eV, against a bar of 0.35 and 1.76 for predicting no change", "least_change_taken_as_resolved": "0.95 eV"}, "conduction offset": {"bar": "missed, with a mean error in a change of 0.70 eV, against a bar of 0.35 and 1.42 for predicting no change", "least_change_taken_as_resolved": "0.95 eV"}}}, "known_limit": "Our DFT code often warns that a k-mesh, which is shifted off Γ, lacks the crystal's symmetry. For 107 bulk crystals with that warning, the HSE06 gaps were within 0.1 eV of VASP's. Its effect on the slabs is untested.", "warnings": ["Spin–orbit coupling may close or invert Bi₂MgO₆'s gap, which these edges don't allow for, so they may be out by a few tenths of an eV.", "Nothing tests how far the two crystals would react in time, or whether this interface could be grown. Other faces, endings or oxygen contents can give very different values."], "caution": "Some of these results are doubtful; see the notes after them.", "substrate": {"formula": "Li2S", "space_group": "Fm-3m", "lattice_lengths_A": [5.66, 5.66, 5.66], "face": "(110)", "cells_in_the_ending": 1, "outer_planes_before_relaxing": "Li₂S, Li₂S at 2.0 Å", "on_the_relaxed_bare_face": "each element's outermost atom lies at a depth of 0.0 Å for S and 0.1 Å for Li", "hse06_gap_eV": 4.32, "r2scan_rvv10_gap_without_spin_orbit_coupling_eV": 3.8, "spin_orbit_coupling_included": false, "bare_ionisation_energy_eV": 6.12, "bare_electron_affinity_eV": 1.8}, "film": {"formula": "Bi2MgO6", "space_group": "P4_2/mnm", "lattice_lengths_A": [4.826, 4.826, 9.764], "face": "(110)", "cells_in_the_ending": 1, "outer_planes_before_relaxing": "O₃, Bi₄Mg₂O₆ at 1.4 Å, O₃ at 2.7 Å", "on_the_relaxed_bare_face": "each element's outermost atom lies at a depth of 0.0 Å for O, 1.3 Å for Bi and 1.3 Å for Mg", "note": "The lattice lengths are the unstrained crystal's, and the bare levels the strained film's.", "hse06_gap_eV": 1.07, "r2scan_rvv10_gap_without_spin_orbit_coupling_eV": 0.1, "spin_orbit_coupling_included": true, "bare_ionisation_energy_eV": 8.82, "bare_electron_affinity_eV": 7.75}, "fit": "1 cell of Bi₂MgO₆(110) on 3 of Li₂S(110), with [1-10] along [1-1-2], in 68.0 Å² and 207 atoms; the film is strained by +1.6% and +0.4% in the plane and +0.1% along its normal", "values": {"valence_offset_eV": -0.53, "conduction_offset_eV": -3.78, "work_of_separation_J_per_m2": 1.63, "shortest_distance_across_A": 1.68, "interface_dipole_eV": 2.17, "alignment": "staggered (type II), with the lower conduction edge in Bi₂MgO₆ and the higher valence edge in Li₂S"}, "standard_errors": {"valence_offset_eV": 0.2, "conduction_offset_eV": 0.2, "interface_dipole_eV": 0.2}, "definitions": {"valence_offset_eV": "The film's valence edge less the substrate's.", "conduction_offset_eV": "The film's conduction edge less the substrate's.", "work_of_separation_J_per_m2": "The energy to part the interface into two relaxed slabs, with the film still strained.", "shortest_distance_across_A": "The shortest distance between an atom of the substrate and one of the film.", "interface_dipole_eV": "How far joining raises the film's levels against the substrate's, from where a common vacuum level puts them.", "standard_errors": "Rough allowances for tied endings, a field in a slab, charge in r²SCAN's bands or a semimetal's gap on the k-mesh. They aren't statistical, and leave out the method's own error."}, "search": ["the learned potential PET-MAD, with D3's dispersion, relaxed 32 placings, and has a work of separation of 1.77 J/m² for this one", "Li₂S ends, before relaxing and in one cell of its face, in Li₂S, Li₂S at 2.0 Å", "Bi₂MgO₆ ends, before relaxing and in one cell of its face, in O₃, Bi₄Mg₂O₆ at 1.4 Å, O₃ at 2.7 Å"], "other_endings": [], "bonding": "shortest distance across 1.68 Å (O–S, the film's atom first); contacts within 1.17 times their covalent radii and 0.7 Å of both atoms' shortest: O–S 2.9 per nm² at 1.68–1.69 Å, O–Li 11.8 per nm² at 1.84–2.00 Å, Bi–Li 1.5 per nm² at 3.03 Å", "structure": {"cell_A": [[4.002, 5.66, 0.0], [-8.004, 5.66, 0.0], [0.0, 0.0, 53.76]], "symbols": "Li Li S Li Li S Li Li S Li Li S Li Li S Li Li S Li Li S Li Li S Li Li S Li Li S Li Li S Li Li S Li Li S Li Li S Li Li S Li Li S Li Li S Li Li S Li Li S Li Li S Li Li S Li Li S Li Li S Li Li S Li Li S Li Li S Li Li S O O O Bi Bi Bi Bi Mg Mg O O O O O O O O O O O O Bi Bi Bi Bi Mg Mg O O O O O O O O O O O O Bi Bi Bi Bi Mg Mg O O O O O O O O O O O O Bi Bi Bi Bi Mg Mg O O O O O O O O O O O O Bi Bi Bi Bi Mg Mg O O O O O O O O O O O O Bi Bi Bi Bi Mg Mg O O O O O O O O O O O O Bi Bi Bi Bi Mg Mg O O O O O O O O O", "substrate_atoms": 81, "positions_from_the_learned_potential_A": [[-2.0, 6.92, 6.62], [-6.0, 4.39, 6.62], [-4.0, 5.66, 6.55], [-4.0, 9.92, 8.53], [-4.0, 7.06, 8.53], [-2.0, 8.49, 8.48], [-2.0, 7.07, 10.51], [-6.0, 4.25, 10.51], [0.0, 5.66, 10.53], [-4.0, 4.24, 12.51], [-4.0, 7.07, 12.51], [-2.0, 8.49, 12.51], [-2.0, 7.07, 14.51], [-2.0, 9.9, 14.51], [-4.0, 5.66, 14.51], [-4.0, 9.9, 16.51], [-0.0, 7.07, 16.51], [-2.0, 8.49, 16.51], [-2.0, 7.06, 18.48], [-2.02, 9.9, 18.48], [-4.01, 5.65, 18.42], [-3.98, 9.86, 20.53], [-4.0, 7.04, 20.41], [-2.03, 8.46, 20.39], [-2.33, 7.11, 22.6], [-5.78, 4.11, 22.56], [-4.0, 5.55, 22.22], [-6.0, 6.92, 6.62], [2.0, 4.39, 6.62], [-8.0, 5.66, 6.55], [0.0, 4.26, 8.53], [0.0, 1.4, 8.53], [-6.0, 8.49, 8.48], [-6.0, 7.07, 10.51], [2.0, 4.25, 10.51], [-4.0, 5.66, 10.53], [-4.0, 9.9, 12.51], [0.0, 1.41, 12.51], [2.0, 2.83, 12.51], [-6.0, 7.07, 14.51], [2.0, 4.24, 14.51], [0.0, 0.0, 14.51], [-0.0, 4.24, 16.51], [-4.0, 7.07, 16.51], [2.0, 2.83, 16.51], [-6.01, 7.07, 18.53], [2.03, 4.24, 18.54], [-0.01, 0.01, 18.49], [0.08, 4.19, 20.45], [-0.03, 1.44, 20.5], [-6.0, 8.48, 20.62], [-5.46, 7.14, 22.79], [1.49, 4.07, 22.96], [-7.71, 5.69, 22.38], [2.0, 6.92, 6.62], [-2.0, 4.39, 6.62], [0.0, 5.66, 6.55], [-4.0, 4.26, 8.53], [0.0, 7.06, 8.53], [-2.0, 2.83, 8.48], [2.0, 7.07, 10.51], [-2.0, 4.25, 10.51], [-8.0, 5.66, 10.53], [-0.0, 4.24, 12.51], [-0.0, 7.07, 12.51], [-2.0, 2.83, 12.51], [2.0, 7.07, 14.51], [-2.0, 4.24, 14.51], [0.0, 5.66, 14.51], [-4.0, 4.24, 16.51], [-0.0, 1.41, 16.51], [-2.0, 2.83, 16.51], [-1.99, 1.42, 18.52], [-2.0, 4.26, 18.52], [0.02, 5.66, 18.52], [-4.06, 4.2, 20.36], [0.0, 7.18, 20.54], [-1.96, 2.84, 20.52], [2.3, 6.86, 23.18], [-2.14, 4.34, 22.3], [-0.2, 5.8, 22.48], [-2.38, 8.59, 47.21], [0.28, 6.72, 47.11], [2.97, 4.81, 47.11], [-1.74, 3.89, 45.69], [0.98, 1.97, 45.69], [-3.72, 9.55, 45.93], [-1.03, 7.64, 45.93], [-4.38, 5.77, 45.67], [1.62, 5.76, 45.94], [-1.14, 1.85, 46.02], [0.38, 4.01, 46.04], [-6.44, 5.65, 45.93], [-2.32, 5.88, 45.94], [-4.96, 7.74, 45.94], [-3.8, 3.79, 45.92], [2.96, 4.81, 44.49], [0.28, 6.71, 44.48], [-2.38, 8.59, 44.53], [-4.37, 5.77, 43.69], [-1.68, 3.87, 43.66], [0.93, 2.02, 43.66], [0.29, 6.71, 42.39], [2.96, 4.83, 42.39], [-5.71, 6.71, 42.33], [-3.04, 4.83, 42.33], [-2.38, 8.6, 42.42], [-0.38, 2.94, 42.32], [0.84, 4.65, 42.36], [-1.59, 1.22, 42.36], [-4.48, 8.43, 42.38], [-4.27, 3.11, 42.39], [-6.92, 4.98, 42.39], [-1.84, 6.56, 42.38], [0.94, 1.99, 41.06], [-1.69, 3.9, 41.06], [-4.38, 5.77, 41.03], [-2.37, 8.6, 40.31], [0.31, 6.73, 40.27], [2.94, 4.82, 40.27], [-1.71, 3.89, 38.96], [0.96, 2.0, 38.96], [-3.71, 9.55, 38.96], [-1.04, 7.65, 38.96], [-4.38, 5.77, 38.96], [1.63, 5.77, 38.96], [-1.16, 1.84, 38.96], [0.41, 4.05, 38.96], [-6.48, 5.63, 38.96], [-2.27, 5.92, 38.96], [-4.94, 7.81, 38.96], [-3.82, 3.73, 38.96], [2.94, 4.82, 37.65], [0.31, 6.73, 37.65], [-2.38, 8.6, 37.61], [-4.37, 5.77, 36.89], [-1.69, 3.9, 36.85], [0.94, 1.99, 36.85], [0.29, 6.72, 35.54], [2.96, 4.83, 35.54], [-5.71, 6.72, 35.54], [-3.04, 4.82, 35.54], [-2.37, 8.6, 35.54], [-0.38, 2.94, 35.54], [0.84, 4.67, 35.54], [-1.59, 1.22, 35.54], [-4.48, 8.46, 35.55], [-4.28, 3.09, 35.54], [-6.94, 4.98, 35.55], [-1.82, 6.56, 35.54], [0.94, 1.99, 34.24], [-1.69, 3.9, 34.23], [-4.38, 5.77, 34.2], [-2.37, 8.6, 33.48], [0.31, 6.73, 33.44], [2.94, 4.82, 33.44], [-1.71, 3.89, 32.13], [0.96, 2.0, 32.13], [-3.71, 9.55, 32.13], [-1.04, 7.65, 32.13], [-4.38, 5.77, 32.13], [1.63, 5.77, 32.13], [-1.16, 1.84, 32.13], [0.41, 4.05, 32.13], [-6.48, 5.63, 32.13], [-2.27, 5.92, 32.13], [-4.94, 7.81, 32.13], [-3.82, 3.73, 32.13], [2.94, 4.82, 30.82], [0.31, 6.73, 30.82], [-2.38, 8.6, 30.78], [-4.37, 5.77, 30.06], [-1.69, 3.9, 30.02], [0.94, 1.99, 30.02], [0.29, 6.71, 28.75], [2.96, 4.82, 28.74], [-5.71, 6.71, 28.76], [-3.03, 4.83, 28.72], [-2.39, 8.6, 28.72], [-0.38, 2.95, 28.74], [0.83, 4.67, 28.71], [-1.6, 1.23, 28.66], [-4.49, 8.44, 28.7], [-4.26, 3.09, 28.61], [-6.93, 4.98, 28.7], [-1.81, 6.57, 28.69], [0.97, 2.05, 27.39], [-1.66, 3.91, 27.38], [-4.37, 5.82, 27.37], [-2.43, 8.56, 26.65], [0.25, 6.59, 26.56], [2.92, 4.79, 26.66], [-1.69, 4.0, 25.29], [0.92, 1.79, 25.37], [-3.81, 9.42, 25.23], [-1.06, 7.7, 25.39], [-4.41, 5.7, 25.35], [1.61, 5.64, 25.48], [-1.1, 1.59, 24.98], [0.87, 3.8, 24.77], [-6.47, 5.48, 25.31], [-2.37, 6.07, 25.17], [-5.12, 7.52, 24.63], [-3.84, 3.72, 25.24], [3.06, 5.03, 23.29], [0.45, 6.52, 23.85], [-2.13, 8.48, 23.8]], "relaxed_positions_A": [[-2.0, 6.92, 6.62], [-6.0, 4.39, 6.62], [-4.0, 5.66, 6.55], [-4.0, 9.92, 8.53], [-4.0, 7.06, 8.53], [-2.0, 8.49, 8.48], [-2.0, 7.07, 10.51], [-6.0, 4.25, 10.51], [0.0, 5.66, 10.53], [-4.0, 4.24, 12.51], [-4.0, 7.07, 12.51], [-2.0, 8.49, 12.51], [-2.0, 7.07, 14.51], [-2.0, 9.9, 14.51], [-4.0, 5.66, 14.51], [-4.0, 9.9, 16.51], [0.0, 7.07, 16.51], [-2.0, 8.49, 16.51], [-2.0, 7.07, 18.49], [-2.03, 9.91, 18.49], [-4.02, 5.66, 18.45], [-3.99, 9.89, 20.55], [-4.01, 7.03, 20.43], [-2.04, 8.48, 20.42], [-2.32, 7.15, 22.55], [-5.8, 4.11, 22.55], [-4.01, 5.55, 22.29], [-6.0, 6.92, 6.62], [2.0, 4.39, 6.62], [-8.0, 5.66, 6.55], [0.0, 4.26, 8.53], [0.0, 1.4, 8.53], [-6.0, 8.49, 8.48], [-6.0, 7.07, 10.51], [2.0, 4.25, 10.51], [-4.0, 5.66, 10.53], [-4.0, 9.9, 12.51], [0.0, 1.41, 12.51], [2.0, 2.83, 12.51], [-6.0, 7.07, 14.51], [2.0, 4.24, 14.51], [0.0, 0.0, 14.51], [0.0, 4.24, 16.51], [-4.0, 7.07, 16.51], [2.0, 2.83, 16.51], [-6.02, 7.07, 18.54], [2.03, 4.24, 18.54], [-0.01, 0.01, 18.52], [0.08, 4.17, 20.43], [-0.03, 1.44, 20.54], [-6.0, 8.48, 20.67], [-5.48, 7.16, 22.78], [1.48, 4.06, 22.96], [-7.75, 5.73, 22.49], [2.0, 6.92, 6.62], [-2.0, 4.39, 6.62], [0.0, 5.66, 6.55], [-4.0, 4.26, 8.53], [0.0, 7.06, 8.53], [-2.0, 2.83, 8.48], [2.0, 7.07, 10.51], [-2.0, 4.25, 10.51], [-8.0, 5.66, 10.53], [0.0, 4.24, 12.51], [0.0, 7.07, 12.51], [-2.0, 2.83, 12.51], [2.0, 7.07, 14.51], [-2.0, 4.24, 14.51], [0.0, 5.66, 14.51], [-4.0, 4.24, 16.51], [0.0, 1.41, 16.51], [-2.0, 2.83, 16.51], [-1.99, 1.43, 18.53], [-2.0, 4.26, 18.52], [0.02, 5.66, 18.55], [-4.06, 4.22, 20.39], [0.0, 7.18, 20.54], [-1.96, 2.85, 20.57], [2.25, 6.93, 23.19], [-2.13, 4.35, 22.34], [-0.22, 5.83, 22.52], [-2.37, 8.57, 47.22], [0.29, 6.7, 47.12], [2.98, 4.79, 47.12], [-1.73, 3.87, 45.7], [0.99, 1.95, 45.7], [-3.71, 9.53, 45.94], [-1.02, 7.62, 45.94], [-4.37, 5.75, 45.68], [1.63, 5.74, 45.95], [-1.13, 1.83, 46.03], [0.39, 3.99, 46.05], [-6.42, 5.63, 45.94], [-2.31, 5.86, 45.95], [-4.95, 7.72, 45.95], [-3.79, 3.77, 45.93], [2.98, 4.79, 44.5], [0.29, 6.69, 44.5], [-2.37, 8.57, 44.55], [-4.36, 5.75, 43.7], [-1.67, 3.85, 43.67], [0.94, 2.0, 43.67], [0.3, 6.69, 42.4], [2.97, 4.81, 42.41], [-5.7, 6.69, 42.34], [-3.03, 4.81, 42.34], [-2.36, 8.58, 42.43], [-0.36, 2.92, 42.33], [0.85, 4.63, 42.37], [-1.58, 1.2, 42.37], [-4.47, 8.41, 42.4], [-4.26, 3.09, 42.4], [-6.91, 4.96, 42.4], [-1.82, 6.54, 42.39], [0.95, 1.97, 41.08], [-1.67, 3.88, 41.08], [-4.36, 5.75, 41.04], [-2.36, 8.58, 40.32], [0.33, 6.71, 40.28], [2.96, 4.8, 40.28], [-1.7, 3.87, 38.97], [0.98, 1.98, 38.97], [-3.7, 9.53, 38.97], [-1.03, 7.63, 38.97], [-4.36, 5.75, 38.97], [1.64, 5.75, 38.97], [-1.15, 1.82, 38.97], [0.42, 4.03, 38.97], [-6.46, 5.61, 38.97], [-2.26, 5.9, 38.97], [-4.92, 7.79, 38.97], [-3.8, 3.71, 38.97], [2.95, 4.8, 37.66], [0.33, 6.71, 37.66], [-2.36, 8.58, 37.62], [-4.36, 5.75, 36.9], [-1.68, 3.88, 36.86], [0.95, 1.97, 36.87], [0.3, 6.7, 35.56], [2.98, 4.81, 35.56], [-5.7, 6.7, 35.56], [-3.03, 4.8, 35.56], [-2.36, 8.58, 35.56], [-0.36, 2.92, 35.56], [0.85, 4.65, 35.56], [-1.58, 1.2, 35.56], [-4.46, 8.44, 35.56], [-4.26, 3.07, 35.56], [-6.92, 4.96, 35.56], [-1.8, 6.54, 35.56], [0.95, 1.97, 34.25], [-1.67, 3.88, 34.25], [-4.36, 5.75, 34.21], [-2.36, 8.58, 33.49], [0.33, 6.71, 33.45], [2.96, 4.8, 33.45], [-1.7, 3.87, 32.14], [0.98, 1.98, 32.14], [-3.7, 9.53, 32.14], [-1.03, 7.63, 32.14], [-4.36, 5.75, 32.14], [1.64, 5.75, 32.14], [-1.15, 1.82, 32.14], [0.42, 4.03, 32.14], [-6.46, 5.61, 32.14], [-2.26, 5.9, 32.14], [-4.92, 7.79, 32.15], [-3.8, 3.71, 32.14], [2.95, 4.8, 30.83], [0.33, 6.71, 30.83], [-2.36, 8.58, 30.79], [-4.36, 5.75, 30.08], [-1.68, 3.88, 30.04], [0.95, 1.97, 30.04], [0.31, 6.7, 28.75], [2.97, 4.8, 28.74], [-5.7, 6.69, 28.76], [-3.01, 4.82, 28.73], [-2.37, 8.59, 28.71], [-0.36, 2.94, 28.75], [0.84, 4.66, 28.76], [-1.58, 1.22, 28.7], [-4.47, 8.41, 28.75], [-4.24, 3.08, 28.64], [-6.92, 4.97, 28.73], [-1.79, 6.56, 28.73], [0.99, 2.04, 27.4], [-1.64, 3.89, 27.4], [-4.35, 5.8, 27.38], [-2.41, 8.53, 26.67], [0.29, 6.57, 26.6], [2.92, 4.75, 26.68], [-1.68, 3.98, 25.31], [0.93, 1.78, 25.37], [-3.76, 9.41, 25.23], [-1.04, 7.67, 25.4], [-4.39, 5.69, 25.32], [1.65, 5.63, 25.47], [-1.11, 1.62, 25.05], [0.81, 3.8, 24.81], [-6.45, 5.48, 25.43], [-2.35, 6.05, 25.24], [-5.12, 7.53, 24.62], [-3.83, 3.71, 25.31], [2.96, 5.12, 23.37], [0.43, 6.54, 23.91], [-2.1, 8.47, 23.82]], "largest_force_eV_per_A": 0.013}, "notes_on_the_results": {"warnings": ["The slab of Bi₂MgO₆ carries a field, by which its levels are put 0.14 eV lower at the interface than in its middle. The values are less sure for that.", "In r²SCAN's narrower gaps the two crystals' bands overlap, so charge that passes between them may make the offsets too small."]}, "run_times": ["structure search with the learned potential PET-MAD and D3 (207 atoms): 831 s on 16 vCPUs (Intel Xeon).", "r²SCAN+rVV10 potentials and edges of a bulk crystal in our DFT code, 2 runs (3 to 18 atoms): 6 s each on 16 vCPUs (AMD EPYC).", "HSE06 band edges of a bulk crystal in our DFT code, 2 runs (3 to 18 atoms): 5 to 12 s each on 16 vCPUs (AMD EPYC).", "r²SCAN+rVV10 relaxation of a slab in our DFT code, 3 runs (81 to 207 atoms): 20 to 404 s each on 16 vCPUs (AMD EPYC).", "r²SCAN+rVV10 single point of a slab in our DFT code, 3 runs (81 to 207 atoms): 16 to 185 s each on 16 vCPUs (AMD EPYC)."]}